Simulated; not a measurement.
{"series": "Pairs of a vacancy of Ga with a defect on a site of Ga in crystalline InGaZnO4 with Ga and Zn ordered, at the charge -2", "what_changes": "the partner", "about": "These values are gathered from the members' own records, and the series may have further members that aren't given here. A pair of members is compared in the methods that have both. The methods disagree on it if two put it in opposite orders, each by more than any stated margin, and it's otherwise too close to tell if one is within that margin. Signs are counted likewise. A percentage is null where the mean size is within the margin. Agreement between methods doesn't show that they're right.", "quantities": [{"quantity": "the relaxation volume with the Fermi level tied to the valence band's edge, in Å³", "methods_and_checks": ["Plane-wave PAW DFT, from supercells' stresses, with each method on its own lattice. Against measurements, and as a share of their mean size, HSE06 missed the volumes of 12 dopants in Si, Ge, GaAs and diamond by 20% on average, the pressure shifts of 16 levels in Si, Ge, GaAs and InP by 19%, and the traceless dipoles of 6 defects in Si and diamond by 26%, with every clear sign right. Most of those levels' shifts are largely the band's own. No other host was checked, and so no oxide or nitride."], "members": [{"member": "Si on a site of Ga", "HSE06": 2.0, "DD-r²SCAN": 1.3, "r²SCAN": -0.2}, {"member": "Sn on a site of Ga", "HSE06": 12.2, "DD-r²SCAN": 11.2, "r²SCAN": 10.0}], "agreement": {"margin": 0.7, "all methods": {"on_each_member's_sign": {"agree": 1, "disagree": 0, "too_close_to_tell": 1}, "on_each_pair's_order": {"agree": 1, "disagree": 0}}, "DD-r²SCAN against HSE06": {"on_each_member's_sign": {"agree": 2, "disagree": 0}, "on_each_pair's_order": {"agree": 1, "disagree": 0}, "mean_difference": -0.85, "mean_absolute_difference_as_percent_of_the_mean_size": 12.0, "mean_absolute_difference_in_changes_between_members_as_percent_of_their_mean_size": 2.9}, "r²SCAN against HSE06": {"on_each_member's_sign": {"agree": 1, "disagree": 0, "too_close_to_tell": 1}, "on_each_pair's_order": {"agree": 1, "disagree": 0}, "mean_difference": -2.2, "mean_absolute_difference_as_percent_of_the_mean_size": 31.0, "mean_absolute_difference_in_changes_between_members_as_percent_of_their_mean_size": 0.0}}}]}